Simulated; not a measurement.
{"formula": "Fr2CuCrSe4", "space_group": "Fddd", "property": "magnetic ground state among collinear orders", "method": {"name": "r²SCAN+rVV10", "program": "dft", "known_error": "On metals of V to Ni other than oxides and halides in our tests, it told rightly whether a magnet has a net moment or is an antiferromagnet in 82 of 96, made strong magnets' net moments 14% too large on average, and gave moments to 13 of 22 that have no magnetic order."}, "notes": ["The moments are spins alone, and a site's is that within a sphere whose radius is about 0.4 of its atom's shortest bond.", "The values with spin–orbit coupling rest on a further run, with no atom moved and the spins started along c. All the others leave it out.", "The polarisation is averaged over about 0.1 eV.", "Nearly all the compounds of Fr from which the hull is built are copies of like elements' compounds, so a missing competing phase is likelier than usual.", "In our tests, without rVV10, r²SCAN made most magnetic metals' net moments too large, a few by over half. A weak moment can be several times too large, and even a large one may not be real.", "Without a U, r²SCAN+rVV10 can turn an insulating sulfide or selenide with moments into a metal, as r²SCAN did GaV₄S₈ in our tests, though most such metals had no gap in HSE06 either."], "caution": "Some of these results are doubtful; see the notes after them.", "values": {"magnetic_order": "ferromagnetic", "kind_of_order_is_decided_in_this_method": true, "net_moment_μB_per_formula_unit": 1.0, "magnetisation_T": 0.045, "site_moments_μB": {"Cu": -0.15, "Cr": 1.61, "Se": -0.09}, "spin_polarisation_at_fermi_level_percent": 94, "whole_band_gap_of_the_insulating_spin_eV": 1.66, "with_spin_orbit": {"sizes_of_spin_moments_μB": {"Cr": 1.62}, "net_spin_moment_μB_per_formula_unit": 1.02}, "without_it_on_the_same_k_points": {"sizes_of_spin_moments_μB": {"Cr": 1.61}, "net_spin_moment_μB_per_formula_unit": 1.0}, "list_of_orders": [{"order": "parallel spins", "energy_meV_per_magnetic_atom": 0}, {"order": "spins opposed in none of the Cr–Cr pairs at 5.71 Å and half at 7.35 Å", "energy_meV_per_magnetic_atom": 14.4}, {"order": "spins opposed in none of the Cr–Cr pairs at 5.71 Å and all at 7.35 Å", "energy_meV_per_magnetic_atom": 22}, {"order": "spins opposed in all of the Cr–Cr pairs at 5.71 Å and 1/4 at 7.35 Å", "energy_meV_per_magnetic_atom": 64}]}, "structure": {"origin_choice": 2, "cell": {"a": 5.709, "b": 14.488, "c": 24.935}, "sites": [["Fr", "16g", 0.125, 0.125, 0.3025], ["Cu", "8a", 0.125, 0.125, 0.125], ["Cr", "8b", 0.125, 0.125, 0.625], ["Se", "32h", 0.1099, 0.2839, 0.8229]], "relaxed_in": "r²SCAN+rVV10", "starting_structure": "a guess, made by putting other elements into another crystal's structure, with its cell estimated from like compounds, by learned potentials and a fit to DFT's volumes"}, "ground_state": {"method": "r²SCAN+rVV10", "program": "dft", "energy_above_hull_meV_per_atom": 40}, "notes_on_the_results": {"notes": ["By their coarse meshes of k-points, the list's energies can be several meV off.", "This is the lowest state found from 11 collinear starts. The list's distances and energies, per Cr, are from rougher runs with fewer k-points, on the structure relaxed from parallel spins. With the full k-points, and relaxed only where that promised a gain, the best other state lies 14.3 meV per Cr higher. The list leaves out further states, from +68 up.", "It is a half-metal, with its gap in the minority spin. The polarisation's average reaches an edge of that gap, so the polarisation isn't a half-metal's 100% in the other spin, and the crystal may only be near one."]}}